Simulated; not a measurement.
{"material": "amorphous Si₅₈Y₄₂ oxynitride with 37% N", "family": "silicate, aluminate and oxynitride glasses", "design": {"Al": 0, "Mg": 0, "Sr": 0, "La": 0, "Y": 42, "Sc": 0, "Ta": 0, "Ti": 0, "nitrogen": 37}, "nominal_atomic_percent": {"Si": 23.1, "Y": 16.73, "O": 37.91, "N": 22.26}, "method": "One small cell of this glass, which a learned potential quenched from the melt. r²SCAN in the DFT code relaxed the atoms without spin, in a cell whose volume the potential had set, and HSE06 was run on the result. A gap lies between a cell's highest filled and lowest empty levels at Γ, so tail and defect states count. The formation energy is from the elements' crystals and O₂ and N₂ molecules, with no correction. The quench is many orders of magnitude faster than any real melt's, and the glass has no hydrogen or pores, so a deposited film may be denser or lighter. This composition may crystallise, unmix or lose nitrogen when it is really melted.", "check_against_measurements": "None of these values has been checked against measurements.", "atoms_in_the_cell": {"N": 18, "O": 30, "Si": 18, "Y": 14}, "shows_crystalline_order": false, "formation_energy_ev_per_atom": -2.562, "r2scan_gap_ev": 3.283, "hse06_gap_ev": 4.182, "relaxation": {"converged": true, "steps": 7, "energy_change_ev": -0.138, "largest_force_left_ev_per_angstrom": 0.06}, "structure_from_the_learned_potential": {"cubic_cell_side_angstrom": 10.124, "positions_angstrom": {"N": [[0.641, 3.959, 1.465], [6.808, 0.175, 2.097], [0.294, 8.631, 5.615], [4.067, 0.063, 2.826], [9.02, 4.16, 3.59], [3.099, 5.994, 2.264], [0.419, 6.504, 3.402], [8.793, 8.878, 3.393], [3.325, 5.808, 8.925], [2.086, 0.423, 4.711], [9.442, 9.769, 0.669], [0.95, 4.101, 8.674], [1.494, 1.019, 2.154], [1.175, 6.37, 7.188], [6.288, 2.891, 1.08], [6.373, 1.185, 8.93], [5.619, 3.911, 8.753], [6.767, 2.377, 3.892]], "O": [[1.937, 9.536, 10.11], [5.728, 6.153, 0.048], [0.888, 1.675, 9.804], [8.443, 5.815, 8.487], [5.634, 7.918, 1.909], [3.644, 2.608, 6.155], [7.271, 8.195, 9.679], [5.52, 6.252, 7.449], [3.059, 7.336, 4.567], [6.338, 4.963, 4.33], [4.525, 9.935, 7.155], [7.33, 9.644, 7.073], [3.804, 5.025, 5.501], [8.693, 5.822, 1.406], [2.206, 8.659, 7.575], [3.87, 2.166, 9.944], [8.877, 2.858, 9.573], [0.756, 0.67, 7.271], [1.108, 6.612, 9.926], [4.615, 8.49, 9.667], [9.588, 8.421, 8.171], [9.621, 1.173, 5.129], [6.122, 1.518, 6.23], [1.971, 8.495, 2.554], [7.845, 3.777, 5.994], [1.257, 3.758, 5.466], [2.952, 3.234, 3.627], [5.83, 9.021, 4.368], [8.629, 6.805, 5.451], [8.732, 1.527, 2.382]], "Si": [[0.73, 8.03, 7.182], [2.852, 3.702, 5.209], [8.547, 9.961, 2.127], [5.529, 9.404, 2.774], [0.304, 3.269, 9.976], [9.545, 7.703, 4.389], [0.886, 0.386, 0.756], [6.993, 1.929, 2.275], [5.492, 2.419, 9.725], [5.999, 0.458, 7.497], [5.879, 7.825, 0.226], [9.776, 5.141, 2.457], [0.713, 0.199, 5.69], [4.953, 5.462, 8.833], [7.566, 3.848, 4.329], [2.084, 6.966, 3.275], [1.631, 5.621, 8.698], [2.398, 10.06, 3.072]], "Y": [[4.28, 0.787, 5.048], [2.726, 0.593, 8.429], [7.568, 7.385, 7.31], [5.652, 3.762, 6.417], [7.561, 4.517, 10.084], [3.428, 7.025, 6.737], [8.811, 0.638, 8.71], [9.307, 7.508, 0.086], [2.986, 3.691, 1.505], [7.636, 0.381, 4.864], [2.906, 7.607, 0.51], [0.493, 2.462, 3.591], [9.767, 4.71, 6.675], [4.886, 6.335, 3.636]]}}, "structure_relaxed_by_dft": {"cubic_cell_side_angstrom": 10.124, "positions_angstrom": {"N": [[0.691, 3.949, 1.484], [6.814, 0.171, 2.143], [0.29, 8.623, 5.617], [4.064, 0.071, 2.82], [8.989, 4.144, 3.546], [3.136, 5.968, 2.277], [0.433, 6.483, 3.398], [8.822, 8.864, 3.372], [3.334, 5.826, 8.89], [2.105, 0.392, 4.726], [9.451, 9.798, 0.664], [0.929, 4.125, 8.684], [1.449, 0.968, 2.196], [1.187, 6.372, 7.187], [6.279, 2.89, 1.092], [6.391, 1.177, 8.963], [5.629, 3.907, 8.744], [6.737, 2.37, 3.9]], "O": [[1.943, 9.548, 10.094], [5.742, 6.153, 0.028], [0.953, 1.699, 9.832], [8.451, 5.792, 8.458], [5.592, 7.929, 1.875], [3.612, 2.634, 6.209], [7.288, 8.19, 9.699], [5.534, 6.246, 7.439], [3.04, 7.329, 4.579], [6.326, 4.98, 4.313], [4.502, 9.997, 7.157], [7.292, 9.646, 7.089], [3.798, 5.028, 5.508], [8.732, 5.799, 1.367], [2.179, 8.678, 7.588], [3.871, 2.187, 9.94], [8.901, 2.835, 9.625], [0.73, 0.704, 7.242], [1.119, 6.616, 9.923], [4.629, 8.477, 9.609], [9.577, 8.408, 8.171], [9.609, 1.12, 5.084], [6.118, 1.552, 6.255], [2.005, 8.459, 2.542], [7.834, 3.796, 5.976], [1.247, 3.768, 5.439], [3.002, 3.167, 3.678], [5.815, 8.969, 4.335], [8.626, 6.792, 5.435], [8.713, 1.529, 2.385]], "Si": [[0.721, 8.022, 7.182], [2.844, 3.712, 5.231], [8.556, 9.966, 2.131], [5.509, 9.395, 2.755], [0.334, 3.269, 9.991], [9.558, 7.694, 4.383], [0.907, 0.394, 0.757], [6.986, 1.923, 2.284], [5.492, 2.42, 9.745], [5.982, 0.491, 7.504], [5.876, 7.82, 0.203], [9.788, 5.124, 2.449], [0.712, 0.186, 5.67], [4.959, 5.459, 8.823], [7.545, 3.856, 4.323], [2.098, 6.932, 3.271], [1.642, 5.629, 8.697], [2.403, 10.03, 3.087]], "Y": [[4.282, 0.889, 4.995], [2.679, 0.637, 8.386], [7.587, 7.367, 7.307], [5.638, 3.803, 6.423], [7.562, 4.505, 10.071], [3.428, 7.076, 6.757], [8.733, 0.623, 8.766], [9.336, 7.516, 0.111], [3.018, 3.661, 1.571], [7.604, 0.369, 4.847], [2.92, 7.615, 0.496], [0.468, 2.449, 3.583], [9.769, 4.71, 6.687], [4.893, 6.392, 3.657]]}}, "run_times": ["a learned potential's quench at 7 K/ps in LAMMPS, 4 melts to a run, 4 runs (399 to 402 atoms): 2,949 to 3,337 s each on 4 vCPUs (AMD EPYC, Intel Xeon).", "a learned potential's quench of 6 small cells in LAMMPS (78 atoms): 191 s on 4 vCPUs (AMD EPYC).", "r²SCAN relaxation, 6 runs (78 to 83 atoms): 16 to 39 s each on 16 vCPUs (AMD EPYC, Intel Xeon).", "r²SCAN single point, 6 runs (78 to 83 atoms): 5 to 14 s each on 16 vCPUs (AMD EPYC, Intel Xeon).", "HSE06 single point, 6 runs (78 to 83 atoms): 14 to 22 s each on 16 vCPUs (AMD EPYC, Intel Xeon)."]}